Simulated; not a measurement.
{"series": "Ordered monolayers: R–NH₂ → RNH₂*; bare WC(0001), ending in W; 3.90 molecules per nm²", "what_changes": "the tail", "about": "These values are gathered from the members' own records, and the series may have further members that aren't given here. A pair of members is compared in the methods that have both. The methods disagree on it if two put it in opposite orders, each by more than any stated margin, and it's otherwise too close to tell if one is within that margin. Signs are counted likewise. A percentage is null where the mean size is within the margin. Agreement between methods doesn't show that they're right.", "quantities": [{"quantity": "the energy of the equation, per molecule, in eV", "methods_and_checks": ["Plane-wave PAW DFT in VASP 6.6.1, at 0 K with no vibrations. rev-vdW-DF2 relaxed the structures, and r²SCAN+rVV10, optB88-vdW and BEEF-vdW are single points on those. These calculations missed our marks against measured monolayers, as their changes of work function are off by 69 to 87%, mostly too negative, and their energies are unchecked. A second, harder search of 55 random layers found a packing over 0.1 eV lower for 3 of them, by up to 0.3 eV (16%). It moved their changes of work function, which depend strongly on the packing, by about 0.14 eV (12%) on average, and by up to 1.6 eV."], "members": [{"member": "R = butyl", "rev-vdW-DF2": -1.45, "r²SCAN+rVV10": -1.5, "optB88-vdW": -1.56, "BEEF-vdW": -1.06}, {"member": "R = phenyl", "note": "This layer is overcrowded: in rev-vdW-DF2 that of 3.42 per nm², at -2.23 eV a molecule, is lower even per area. Not every molecule has a bond to the face, going by distances. A ring has leant over, and binds the metal through its own carbons, so its values are unlike an upright layer's, which in BEEF-vdW is often the lower.", "rev-vdW-DF2": -1.89, "r²SCAN+rVV10": -1.97, "optB88-vdW": -1.81, "BEEF-vdW": -1.14}, {"member": "R = octyl", "rev-vdW-DF2": -1.75, "r²SCAN+rVV10": -1.82, "optB88-vdW": -2.0, "BEEF-vdW": -1.23}, {"member": "R = dodecyl", "rev-vdW-DF2": -2.08, "r²SCAN+rVV10": -2.14, "optB88-vdW": -2.46, "BEEF-vdW": -1.49}, {"member": "R = octadecyl", "rev-vdW-DF2": -2.62, "r²SCAN+rVV10": -2.72, "optB88-vdW": -3.24, "BEEF-vdW": -1.86}], "agreement": {"margin": 0.1, "all methods": {"on_each_member's_sign": {"agree": 5, "disagree": 0}, "on_each_pair's_order": {"agree": 8, "disagree": 1, "too_close_to_tell": 1}}, "r²SCAN+rVV10 against rev-vdW-DF2": {"on_each_member's_sign": {"agree": 5, "disagree": 0}, "on_each_pair's_order": {"agree": 10, "disagree": 0}, "mean_difference": -0.072, "mean_absolute_difference_as_percent_of_the_mean_size": 3.7, "mean_absolute_difference_in_changes_between_members_as_percent_of_their_mean_size": 4.5}, "optB88-vdW against rev-vdW-DF2": {"on_each_member's_sign": {"agree": 5, "disagree": 0}, "on_each_pair's_order": {"agree": 9, "disagree": 1}, "mean_difference": -0.256, "mean_absolute_difference_as_percent_of_the_mean_size": 14.7, "mean_absolute_difference_in_changes_between_members_as_percent_of_their_mean_size": 62.5}, "BEEF-vdW against rev-vdW-DF2": {"on_each_member's_sign": {"agree": 5, "disagree": 0}, "on_each_pair's_order": {"agree": 8, "disagree": 0, "too_close_to_tell": 2}, "mean_difference": 0.602, "mean_absolute_difference_as_percent_of_the_mean_size": 30.7, "mean_absolute_difference_in_changes_between_members_as_percent_of_their_mean_size": 36.3}}}, {"quantity": "the change of work function, in eV", "methods_and_checks": ["Plane-wave PAW DFT in VASP 6.6.1, at 0 K with no vibrations. rev-vdW-DF2 relaxed the structures, and r²SCAN+rVV10, optB88-vdW and BEEF-vdW are single points on those. These calculations missed our marks against measured monolayers, as their changes of work function are off by 69 to 87%, mostly too negative, and their energies are unchecked. A second, harder search of 55 random layers found a packing over 0.1 eV lower for 3 of them, by up to 0.3 eV (16%). It moved their changes of work function, which depend strongly on the packing, by about 0.14 eV (12%) on average, and by up to 1.6 eV."], "members": [{"member": "R = butyl", "rev-vdW-DF2": -2.56, "r²SCAN+rVV10": -2.7, "optB88-vdW": -2.55, "BEEF-vdW": -2.5}, {"member": "R = phenyl", "note": "This layer is overcrowded: in rev-vdW-DF2 that of 3.42 per nm², at -2.23 eV a molecule, is lower even per area. Not every molecule has a bond to the face, going by distances. A ring has leant over, and binds the metal through its own carbons, so its values are unlike an upright layer's, which in BEEF-vdW is often the lower.", "rev-vdW-DF2": -1.73, "r²SCAN+rVV10": -2.01, "optB88-vdW": -1.7, "BEEF-vdW": -1.64}, {"member": "R = octyl", "rev-vdW-DF2": -2.54, "r²SCAN+rVV10": -2.67, "optB88-vdW": -2.55, "BEEF-vdW": -2.5}, {"member": "R = dodecyl", "rev-vdW-DF2": -2.59, "r²SCAN+rVV10": -2.73, "optB88-vdW": -2.6, "BEEF-vdW": -2.54}, {"member": "R = octadecyl", "rev-vdW-DF2": -2.54, "r²SCAN+rVV10": -2.68, "optB88-vdW": -2.54, "BEEF-vdW": -2.5}], "agreement": {"margin": 0.3, "all methods": {"on_each_member's_sign": {"agree": 5, "disagree": 0}, "on_each_pair's_order": {"agree": 4, "disagree": 0, "too_close_to_tell": 6}}, "r²SCAN+rVV10 against rev-vdW-DF2": {"on_each_member's_sign": {"agree": 5, "disagree": 0}, "on_each_pair's_order": {"agree": 4, "disagree": 0, "too_close_to_tell": 6}, "mean_difference": -0.166, "mean_absolute_difference_as_percent_of_the_mean_size": 6.9, "mean_absolute_difference_in_changes_between_members_as_percent_of_their_mean_size": 17.2}, "optB88-vdW against rev-vdW-DF2": {"on_each_member's_sign": {"agree": 5, "disagree": 0}, "on_each_pair's_order": {"agree": 4, "disagree": 0, "too_close_to_tell": 6}, "mean_difference": 0.004, "mean_absolute_difference_as_percent_of_the_mean_size": 0.5, "mean_absolute_difference_in_changes_between_members_as_percent_of_their_mean_size": 5.7}, "BEEF-vdW against rev-vdW-DF2": {"on_each_member's_sign": {"agree": 5, "disagree": 0}, "on_each_pair's_order": {"agree": 4, "disagree": 0, "too_close_to_tell": 6}, "mean_difference": 0.056, "mean_absolute_difference_as_percent_of_the_mean_size": 2.3, "mean_absolute_difference_in_changes_between_members_as_percent_of_their_mean_size": 6.9}}}]}